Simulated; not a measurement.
{"reaction": "Sn(CH3)3(OH) + H2O → Sn(CH3)2(OH)2 + CH4", "what": "Protolysis in the gas: the OH of H2O takes the place of CH3 on Sn, and that leaves with its H.", "about": "One reaction of two uncharged molecules in the gas. The first is a precursor for atomic layer or chemical vapour deposition, a fragment of one or the product of its earlier exchanges, and the other a co-reactant, etchant, by-product or radical that it may meet. Such reactions run where doses overlap, and are only analogues of those on a surface. The reaction was listed by rule, so the same pair may react faster in another way, and its molecules may never have been made. Each is taken as a monomer, though some, such as BH3 and many of Al's, dimerise. Formulas show which atoms are joined, and no multiple bonds.", "method": {"program": "PySCF 2.15.1, in Gaussian basis sets with density fitting. Elements beyond Kr have scalar-relativistic core potentials, and lighter ones no relativity.", "search": "The learned potential OrbMol-v2 searched each molecule's shapes, conformers and spins. It sought the path from random guesses with the bonds half made, and by drawing the free molecules together, and followed each saddle down on both sides. Isomers of one complex are taken to interconvert freely.", "structures": "The lowest few forms of each molecule and the lowest path's saddles were relaxed in ωB97X-D3(BJ), in def2-TZVP with def2-SVP on C and H. So were that path's intermediates, and the reactants' complex and the deepest one where the potential binds them by over 34 kJ/mol, in one whole spin. That functional also gave the harmonic vibrations (by finite differences), the dipoles, the Mayer bond orders and the Hirshfeld charges, whose free atoms are spherical, spin-restricted Hartree–Fock ones.", "energies": "Single points on those structures in def2-TZVPD, with no counterpoise correction. ωB97M-V is the main method, and each molecule has the spin that is lowest in it. Open shells are unrestricted, and so is a singlet saddle, pair's complex or molecule with a partly filled d shell, where ωB97X-D3(BJ) finds that lower. Those states were tested for stability only in that functional, from which the others start. The d⁰ molecules of Cr, Ru and Os were tested too, unless a doubt says otherwise, but are taken as open shells only where all four functionals prefer that by 8 kJ/mol or more, since exact exchange favours it. Other singlet molecules are restricted and untested. r²SCAN has no exact exchange, and usually puts barriers too low. Spin–orbit coupling is left out, but for the levels of free O, OH and halogen atoms, which are from separate first-order PBE0 runs in our DFT code.", "CCSD(T)": "On restricted Hartree–Fock orbitals with a frozen core, in def2-TZVPP, plus MP2's change on going to def2-QZVPP. It isn't extrapolated to a complete basis. Transition metals' outer s and p shells, and the d shells of Ga to Br and In to I, are correlated in these valence bases with no counterpoise correction, which overbinds their saddles and complexes (by up to 26 kJ/mol, or 39%, in a few tests in MP2).", "thermal_terms": "Ideal gases at 1 bar, of rigid rotors with unscaled harmonic vibrations, each in one conformer. The entropy of modes under about 100 cm⁻¹ is damped by Grimme's formula. All the methods share these terms.", "rates": "Transition-state theory from the free reactants over each saddle, with Eckart's tunnelling. That is in series with their meeting, as hard spheres 5 Å across, and with the products' parting, by detailed balance with such a meeting (or for a single product, with its falling apart at kT/h). They're forward rates, in the limit of high pressure, with any complex in a steady state. An error of 10 kJ/mol changes one eightfold at 300 °C. The shared entropies' error can be tenfold too, and isn't in the spread."}, "known_errors": ["Against measurements on small molecules, ωB97M-V missed three of our five marks. Its reaction enthalpies are off by 7 kJ/mol on average (8%) in 27 cases with no transition metal, which passed, and by 20 (24%) in 14 with one, which missed. Its 16 rates of abstraction are off threefold on average, which passed. Its 12 other rates are off twentyfold, and their changes between like cases by 106%, which missed. The worst are its only two of transition metals: Ti(NMe2)4 with NH3 is ten million times too slow, for no known reason, and Fe(CO)4 with H2, which changes spin, 20,000 times too fast. Its 20 activation energies are off by 7 kJ/mol (42%), which missed. In that order CCSD(T), which lacks that Ti case, is off by 6%, 16%, elevenfold, eightfold and 21%. Four more cases have no calculated rate. Nearly all the rates are of silanes and germanes, and none is of Mo, W, Ru, Rh or Ir, nor of an exchange between centres, a silylation, an addition to an oxo or a transfer of O.", "In 47 random cases with a rate, most of them small, a separate search from other random starts gave one over ten times higher in 1 (2%), by 300,000 times, and over ten times lower in 2.", "DFT refines only the potential's lowest saddle for a stage, unless that fails. "], "molecules": {"Sn(CH3)3(OH)": {"spin": "singlet", "reacting_bonds": ["Sn–C 2.13 Å, order 1.02"], "charges_e": ["Sn +0.59"], "dipole_D": 2.21, "symmetry_number": 1}, "H2O": {"spin": "singlet", "reacting_bonds": ["H–O 0.96 Å, order 1.00"], "dipole_D": 2.05, "symmetry_number": 2}, "Sn(CH3)2(OH)2": {"spin": "singlet", "reacting_bonds": ["Sn–O 1.97 Å, order 0.94"], "charges_e": ["Sn +0.66"], "dipole_D": 1.39, "symmetry_number": 2}, "CH4": {"spin": "singlet", "reacting_bonds": ["H–C 1.10 Å, order 1.00"], "dipole_D": 0.0, "symmetry_number": 12}}, "reaction_enthalpy_at_298_K_kJ_mol": {"ωB97M-V": -56.0, "PW6B95-D3(BJ)": -58.9, "PBE0-D3(BJ)": -52.0, "r²SCAN-D4": -62.8, "CCSD(T)": -54.3, "range": "10.8 kJ/mol, 19% of their mean size", "signs": "agree"}, "of_which_zero_point_kJ_mol": 2.5, "reaction_entropy_at_298_K_J_mol_K": -15.1, "ωB97M-V_reaction_free_energy_at_1_bar_kJ_mol": {"100 °C": -50.6, "200 °C": -49.3, "300 °C": -48.1, "400 °C": -46.8}, "paths": [{"whole_spin": "singlet", "tries": 176, "path": "The lowest found. A lower one may exist.", "stages": [{"saddle_between": "the reactants' complex and the products' complex, by descents on the potential, whose saddle is like this one", "imaginary_mode_cm-1": "1229i", "enthalpy_over_the_free_reactants_at_298_K_kJ_mol": {"ωB97M-V": 123.1, "PW6B95-D3(BJ)": 124.0, "PBE0-D3(BJ)": 116.4, "r²SCAN-D4": 102.7, "CCSD(T)": 127.8, "range": "25.1 kJ/mol, 21% of their mean size", "signs": "agree"}, "of_which_zero_point_kJ_mol": -1.0, "entropy_at_298_K_J_mol_K": -164.6, "parting": ["Sn–C 2.48 Å, order 0.56", "H–O 1.16 Å, order 0.53"], "forming": ["Sn–O 2.20 Å, order 0.48", "H–C 1.48 Å, order 0.41"], "charge_on_the_first_reactants_atoms_e": 0.02, "structure_Å": "Sn 0.00 0.00 0.00; C -1.66 -0.41 1.25; H -2.15 0.54 1.50; H -1.30 -0.88 2.17; H -2.39 -1.06 0.74; C -1.61 0.56 -1.79; H -2.54 0.86 -1.28; H -1.68 -0.52 -2.00; H -1.61 1.04 -2.79; C 1.08 -1.46 -1.08; H 1.80 -1.96 -0.42; H 1.61 -0.97 -1.90; H 0.40 -2.22 -1.50; O 1.17 0.64 1.48; H 2.03 0.95 1.18; O 0.53 1.85 -1.06; H 0.43 2.66 -0.54; H -0.47 1.45 -1.50"}], "lowest_complexes_found": [{"what": "the reactants' complex", "enthalpy_over_the_free_reactants_at_298_K_kJ_mol": {"ωB97M-V": -30.0, "PW6B95-D3(BJ)": -28.4, "PBE0-D3(BJ)": -30.4, "r²SCAN-D4": -31.1, "range": "2.7 kJ/mol, 9% of their mean size", "signs": "agree"}, "entropy_at_298_K_J_mol_K": -127.9, "parting": ["Sn–C 2.12 Å, order 1.06", "H–O 0.98 Å, order 0.96"], "forming": ["Sn–O 3.37 Å, order 0.06", "H–C 3.35 Å, order 0.00"], "charge_on_the_first_reactants_atoms_e": 0.05}]}], "rates": {"°C": [100, 200, 300, 400], "log10_rate_constant_cm3_per_molecule_and_s": {"ωB97M-V": [-31.7, -28.0, -25.5, -23.7], "PW6B95-D3(BJ)": [-31.8, -28.1, -25.6, -23.8], "PBE0-D3(BJ)": [-30.8, -27.3, -24.9, -23.2], "r²SCAN-D4": [-28.8, -25.8, -23.7, -22.2], "CCSD(T)": [-32.4, -28.5, -26.0, -24.1], "range": [3.6, 2.7, 2.3, 1.9]}, "ωB97M-V_log10_chance_per_collision": [-22.4, -18.8, -16.4, -14.6], "ωB97M-V_limited_at_300_°C_by": "a saddle", "ωB97M-V_tunnelling_factor_at_the_highest_saddle": [3.2, 1.9, 1.5, 1.4]}, "run_times": ["search over shapes, conformers and spins, with the learned potential OrbMol-v2, 4 runs (3 to 15 atoms): 9 to 39 s each on 4 vCPUs (AMD EPYC, Intel Xeon).", "ωB97X-D3(BJ) relaxations and vibrations, and single points in four functionals, in PySCF, 2 runs (13 to 15 atoms): 301 to 392 s each on 8 vCPUs (AMD EPYC).", "ωB97X-D3(BJ) relaxations and vibrations, and single points in four functionals, in PySCF, 2 runs (3 to 5 atoms): 15 to 18 s each on 4 vCPUs (AMD EPYC).", "search for a reaction's path, with the learned potential OrbMol-v2, 2 runs (18 atoms): 542 to 615 s each on 16 vCPUs (AMD EPYC).", "ωB97X-D3(BJ) saddle search and vibrations, and single points in four functionals, in PySCF (18 atoms): 764 s on 8 vCPUs (AMD EPYC).", "ωB97X-D3(BJ) relaxation of a complex, its vibrations, and single points in four functionals, in PySCF (18 atoms): 770 s on 8 vCPUs (AMD EPYC).", "CCSD(T) in a triple-zeta basis, and MP2 in that and a quadruple-zeta one, in PySCF, 3 runs (13 to 18 atoms): 873 to 3,134 s each on 16 vCPUs (AMD EPYC).", "CCSD(T) in a triple-zeta basis, and MP2 in that and a quadruple-zeta one, in PySCF, 2 runs (3 to 5 atoms): 5 to 7 s each on 4 vCPUs (AMD EPYC)."]}